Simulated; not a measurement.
{"material": "Immm Sr₂PdO₃(001) on C2/m Y₂Si₂O₇(110)", "family": "junctions of semiconductors and insulators", "design": {"substrate": "Y2Si2O7", "film": "Sr2PdO3", "fit": 1}, "method": "One abrupt interface between two stoichiometric slabs in vacuum, at 0 K, with the film strained to the substrate. Indices are on the axes of each space group's standard setting. Each crystal was relaxed beforehand in r²SCAN+rVV10 in VASP. The learned potential PET-MAD ranked its faces and endings, and with D3 chose the arrangement, and but for magnetic metals and some other magnets set the film's thinning and inner displacements and each slab's far face, which DFT holds as they are. r²SCAN+rVV10 in our DFT code (PAW, 480 eV, dipole correction) relaxed up to 6 Å on each side of the interface, and the same atoms of each slab alone, for up to three pairs of endings. The values are those of the pair with the highest work of separation less the cost of its two cuts, which is the potential's less what the bare slabs gain in DFT. Band edges are those of the unstrained bulk crystals in HSE06, plus any spin–orbit shift from r²SCAN in VASP, lined up by the atoms' potentials in each slab's middle, and followed to the interface along any field there.", "check_against_measurements": {"summary": "The valence offsets were compared with published measurements on 103 pairs, whatever face was measured, and the conduction offsets on 40, many of them derived from measured gaps. They were 0.91 and 0.93 eV off (root mean square). Half of the valence offsets were within 0.38 eV, but 19 missed by over 1 eV, and the worst by 3.9 eV. Sorted afterwards, those with a face that is said to be made neutral by a partly filled plane, or with a warning of a field, did no better than predicting no change, and those with a gap of over 6 eV were about 1.2 eV off. The work and the dipole are unchecked. About a fifth of the library was added after this comparison: most of its magnets, ordered alloys and semimetals, every crystal of over 24 atoms, and those with Pr, Nd or a noble gas.", "properties": {"valence offset": {"bar": "missed, with a mean error in a change of 0.92 eV, against a bar of 0.35 and 1.76 for predicting no change", "least_change_taken_as_resolved": "0.95 eV"}, "conduction offset": {"bar": "missed, with a mean error in a change of 0.70 eV, against a bar of 0.35 and 1.42 for predicting no change", "least_change_taken_as_resolved": "0.95 eV"}}}, "known_limit": "Our DFT code often warns that a k-mesh, which is shifted off Γ, lacks the crystal's symmetry. For 107 bulk crystals with that warning, the HSE06 gaps were within 0.1 eV of VASP's. Its effect on the slabs is untested.", "warnings": ["Nothing tests how far the two crystals would react in time, or whether this interface could be grown. Other faces, endings or oxygen contents can give very different values."], "substrate": {"formula": "Y2Si2O7", "space_group": "C2/m", "lattice_lengths_A": [6.876, 8.965, 4.718], "face": "(110)", "cells_in_the_ending": 1, "outer_planes_before_relaxing": "O₂, Y at 0.4 Å, Si at 0.9 Å, O at 1.6 Å", "on_the_relaxed_bare_face": "each element's outermost atom lies at a depth of 0.0 Å for O, 0.6 Å for Y and 0.9 Å for Si", "hse06_gap_eV": 6.62, "r2scan_rvv10_gap_without_spin_orbit_coupling_eV": 5.37, "spin_orbit_coupling_included": true, "bare_ionisation_energy_eV": 7.84, "bare_electron_affinity_eV": 1.22}, "film": {"formula": "Sr2PdO3", "space_group": "Immm", "lattice_lengths_A": [3.518, 3.992, 12.779], "face": "(001)", "cells_in_the_ending": 1, "outer_planes_before_relaxing": "SrO, PdO at 2.0 Å", "on_the_relaxed_bare_face": "each element's outermost atom lies at a depth of 0.0 Å for O, 0.1 Å for Sr and 2.1 Å for Pd", "note": "The lattice lengths are the unstrained crystal's, and the bare levels the strained film's.", "hse06_gap_eV": 2.03, "r2scan_rvv10_gap_without_spin_orbit_coupling_eV": 0.57, "spin_orbit_coupling_included": true, "bare_ionisation_energy_eV": 3.69, "bare_electron_affinity_eV": 1.66}, "fit": "6 cells of Sr₂PdO₃(001) on 3 of Y₂Si₂O₇(110), with [210] along [1-1-2], in 79.3 Å² and 276 atoms; the film is strained by −2.2% and −3.7% in the plane and +1.7% along its normal", "values": {"valence_offset_eV": 2.32, "conduction_offset_eV": -2.27, "work_of_separation_J_per_m2": 0.89, "shortest_distance_across_A": 2.22, "interface_dipole_eV": -1.83, "alignment": "straddling (type I), with the lower conduction edge in Sr₂PdO₃ and the higher valence edge in Sr₂PdO₃"}, "standard_errors": {}, "definitions": {"valence_offset_eV": "The film's valence edge less the substrate's.", "conduction_offset_eV": "The film's conduction edge less the substrate's.", "work_of_separation_J_per_m2": "The energy to part the interface into two relaxed slabs, with the film still strained.", "shortest_distance_across_A": "The shortest distance between an atom of the substrate and one of the film.", "interface_dipole_eV": "How far joining raises the film's levels against the substrate's, from where a common vacuum level puts them."}, "search": ["the learned potential PET-MAD, with D3's dispersion, relaxed 32 placings, and has a work of separation of 0.94 J/m² for this one", "Y₂Si₂O₇ ends, before relaxing and in one cell of its face, in O₂, Y at 0.4 Å, Si at 0.9 Å, O at 1.6 Å", "Sr₂PdO₃ ends, before relaxing and in one cell of its face, in SrO, PdO at 2.0 Å"], "other_endings": [], "bonding": "shortest distance across 2.22 Å (O–Y, the film's atom first); contacts within 1.17 times their covalent radii and 0.7 Å of both atoms' shortest: O–Y 2.5 per nm² at 2.22–2.26 Å, Sr–O 8.8 per nm² at 2.52–3.03 Å, Sr–Si 2.5 per nm² at 3.30–3.33 Å, Sr–Y 1.3 per nm² at 3.38 Å", "structure": {"cell_A": [[-5.417, 5.606, 0.0], [-8.736, -5.606, 0.0], [0.0, 0.0, 60.48]], "symbols": "O O Y Si O O O Si Y O O O O Y Si O O O Si Y O O O O Y Si O O O Si Y O O O O Y Si O O O Si Y O O O O Y Si O O O Si Y O O O O Y Si O O O Si Y O O O O Y Si O O O Si Y O O O O Y Si O O O Si Y O O O O Y Si O O O Si Y O O O O Y Si O O O Si Y O O O O Y Si O O O Si Y O O O O Y Si O O O Si Y O O O Sr Pd O Sr O O Sr Pd O Sr O O Sr Pd O Sr O O Sr Pd O Sr O O Sr Pd O Sr O O Sr Pd O Sr O O Sr Pd O Sr O O Sr Pd O Sr O O Sr Pd O Sr O O Sr Pd O Sr O O Sr Pd O Sr O O Sr Pd O Sr O O Sr Pd O Sr O O Sr Pd O Sr O O Sr Pd O Sr O O Sr Pd O Sr O O Sr Pd O Sr O O Sr Pd O Sr O O Sr Pd O Sr O O Sr Pd O Sr O O Sr Pd O Sr O O Sr Pd O Sr O O Sr Pd O Sr O O Sr Pd O Sr O", "substrate_atoms": 132, "positions_from_the_learned_potential_A": [[-6.6, 0.4, 7.43], [-9.83, 2.73, 7.17], [-2.88, -1.48, 7.78], [-5.94, 1.7, 8.11], [-7.07, 2.68, 8.84], [-4.98, 1.18, 9.37], [-3.58, -1.08, 9.78], [-9.17, 0.11, 10.49], [-7.54, 3.09, 10.98], [-0.98, -0.57, 11.28], [-8.26, 1.02, 11.49], [-6.1, 2.36, 12.63], [-3.27, -1.59, 12.66], [-6.82, 0.29, 13.06], [-5.17, 3.36, 13.53], [-6.1, 4.51, 14.24], [-9.17, 2.48, 14.71], [-7.54, 0.45, 15.18], [-8.46, 1.6, 15.88], [-6.82, 4.67, 16.36], [-4.94, 0.94, 16.75], [-7.54, 2.6, 16.78], [-5.4, 3.93, 18.02], [-2.57, -0.03, 18.05], [-6.12, 1.85, 18.44], [-3.77, -0.68, 18.92], [-9.41, 0.46, 19.63], [-3.06, -1.56, 20.09], [-6.84, 2.02, 20.56], [-7.76, 3.16, 21.27], [-5.42, 0.63, 21.74], [-8.96, 2.51, 22.14], [-6.84, 4.16, 22.17], [-3.99, -0.16, 23.31], [-6.5, 1.54, 23.51], [-5.37, 3.41, 23.89], [-7.71, 0.77, 24.27], [-8.54, 1.88, 25.13], [-2.21, -0.4, 25.12], [-5.88, 3.61, 26.21], [-1.49, -0.74, 26.55], [-9.11, 2.37, 27.23], [-2.6, -1.31, 27.57], [-5.73, 0.22, 27.39], [-1.88, 0.4, 7.43], [-5.11, 2.73, 7.17], [-12.32, -1.48, 7.78], [-9.95, -3.9, 8.11], [-11.09, -2.92, 8.84], [-9.0, -4.42, 9.37], [-13.01, -1.08, 9.78], [-4.45, 0.11, 10.49], [-11.56, -2.51, 10.98], [-10.41, -0.57, 11.28], [-3.54, 1.02, 11.49], [-10.11, -3.24, 12.63], [-3.97, 4.02, 12.66], [-2.1, 0.29, 13.06], [-9.19, -2.24, 13.53], [-10.11, -1.1, 14.24], [-4.46, 2.48, 14.71], [-2.82, 0.45, 15.18], [-3.74, 1.6, 15.88], [-10.83, -0.93, 16.36], [-8.96, -4.66, 16.75], [-2.82, 2.6, 16.78], [-9.41, -1.68, 18.02], [-12.01, -0.03, 18.05], [-10.13, -3.76, 18.44], [-13.21, -0.68, 18.92], [-4.7, 0.46, 19.63], [-12.49, -1.56, 20.09], [-2.12, 2.02, 20.56], [-11.78, -2.44, 21.27], [-0.7, 0.63, 21.74], [-4.24, 2.51, 22.14], [-10.85, -1.45, 22.17], [-13.48, -0.09, 23.41], [-1.86, 1.57, 23.43], [-9.38, -2.11, 23.7], [-3.01, 0.76, 24.23], [-3.88, 1.81, 25.12], [-12.23, -0.13, 25.64], [-9.92, -1.36, 25.66], [-11.05, -0.67, 26.62], [-4.6, 2.11, 27.21], [-11.48, -2.04, 27.47], [-0.74, 0.53, 27.18], [-11.32, 0.4, 7.43], [-9.13, -2.88, 7.17], [-7.6, -1.48, 7.78], [-10.65, 1.7, 8.11], [-6.37, -2.92, 8.84], [-9.7, 1.18, 9.37], [-8.29, -1.08, 9.78], [-13.89, 0.11, 10.49], [-6.84, -2.51, 10.98], [-5.69, -0.57, 11.28], [-7.56, -4.59, 11.49], [-5.4, -3.24, 12.63], [-7.99, -1.59, 12.66], [-11.53, 0.29, 13.06], [-4.47, -2.24, 13.53], [-5.4, -1.1, 14.24], [-8.48, -3.13, 14.71], [-12.25, 0.45, 15.18], [-7.76, -4.01, 15.88], [-6.12, -0.93, 16.36], [-9.66, 0.94, 16.75], [-6.84, -3.01, 16.78], [-4.7, -1.68, 18.02], [-7.29, -0.03, 18.05], [-10.83, 1.85, 18.44], [-8.49, -0.68, 18.92], [-8.72, -5.14, 19.63], [-7.78, -1.56, 20.09], [-6.14, -3.59, 20.56], [-7.06, -2.44, 21.27], [-10.13, 0.63, 21.74], [-8.26, -3.1, 22.14], [-6.14, -1.45, 22.17], [-8.63, -0.05, 23.21], [-11.3, 1.46, 23.62], [-4.69, -2.24, 23.86], [-12.62, 0.88, 24.4], [-8.1, -3.5, 25.02], [-7.03, -0.43, 25.17], [-5.18, -2.04, 26.07], [-6.37, -1.02, 26.56], [-9.15, -2.98, 26.91], [-7.48, -1.77, 27.46], [-10.4, 0.55, 27.46], [-3.9, -0.75, 53.31], [-6.12, -2.14, 53.2], [-3.86, -0.76, 51.26], [-3.51, 1.17, 51.31], [-1.75, 0.66, 49.35], [-3.89, -0.75, 49.19], [-1.72, 0.65, 46.85], [-3.91, -0.75, 46.69], [-1.72, 0.65, 44.78], [-2.28, -1.22, 44.78], [-3.91, -0.75, 42.86], [-1.72, 0.65, 42.71], [-3.91, -0.75, 40.35], [-6.09, -2.15, 40.2], [-3.91, -0.75, 38.28], [-3.36, 1.12, 38.28], [-1.72, 0.65, 36.37], [-3.91, -0.75, 36.21], [-8.25, 2.54, 33.72], [-3.93, -0.74, 33.63], [-8.34, 2.49, 31.63], [-2.49, -1.19, 31.47], [-3.97, -0.63, 29.63], [-5.97, -2.3, 29.81], [-8.26, -3.55, 53.31], [-1.76, 0.66, 53.2], [-8.23, -3.57, 51.26], [-7.87, -1.64, 51.31], [-6.12, -2.15, 49.35], [-8.26, -3.56, 49.19], [-6.09, -2.15, 46.85], [-8.28, -3.55, 46.69], [-6.09, -2.15, 44.78], [-6.65, -4.02, 44.78], [-8.28, -3.55, 42.86], [-6.09, -2.15, 42.71], [-8.28, -3.55, 40.35], [-1.72, 0.65, 40.2], [-8.28, -3.55, 38.28], [-7.72, -1.68, 38.28], [-6.09, -2.15, 36.37], [-8.28, -3.55, 36.21], [-12.62, -0.33, 33.95], [-8.23, -3.55, 33.79], [-12.61, -0.3, 31.9], [-6.6, -4.02, 31.99], [-8.2, -3.58, 30.1], [-1.77, 0.86, 29.85], [-7.16, 0.18, 53.31], [-9.39, -1.21, 53.2], [-7.12, 0.17, 51.26], [-6.77, 2.1, 51.31], [-5.01, 1.59, 49.35], [-7.15, 0.18, 49.19], [-4.99, 1.59, 46.85], [-7.17, 0.18, 46.69], [-4.99, 1.59, 44.78], [-5.54, -0.28, 44.78], [-7.17, 0.18, 42.86], [-4.99, 1.59, 42.71], [-7.17, 0.18, 40.35], [-9.35, -1.22, 40.2], [-7.17, 0.18, 38.28], [-6.62, 2.05, 38.28], [-4.99, 1.59, 36.37], [-7.17, 0.18, 36.21], [-6.03, -2.08, 33.9], [-7.14, 0.18, 33.62], [-5.94, -2.16, 31.81], [-5.58, -0.22, 31.47], [-7.23, -0.06, 29.6], [-9.33, -1.38, 29.83], [-11.52, -2.62, 53.31], [-5.02, 1.59, 53.2], [-11.49, -2.63, 51.26], [-11.14, -0.7, 51.31], [-9.38, -1.21, 49.35], [-11.52, -2.62, 49.19], [-9.35, -1.22, 46.85], [-11.54, -2.62, 46.69], [-9.35, -1.22, 44.78], [-9.91, -3.09, 44.78], [-11.54, -2.62, 42.86], [-9.35, -1.22, 42.71], [-11.54, -2.62, 40.35], [-4.99, 1.59, 40.2], [-11.54, -2.62, 38.28], [-10.99, -0.75, 38.28], [-9.35, -1.22, 36.37], [-11.54, -2.62, 36.21], [-1.8, 0.58, 33.92], [-11.57, -2.62, 33.75], [-1.84, 0.67, 31.84], [-9.82, -3.14, 32.06], [-11.52, -2.47, 30.0], [-4.87, 1.9, 29.42], [-10.42, 1.12, 53.31], [-12.65, -0.28, 53.2], [-10.38, 1.1, 51.26], [-4.61, -2.57, 51.31], [-8.27, 2.53, 49.35], [-10.42, 1.12, 49.19], [-8.25, 2.52, 46.85], [-10.43, 1.12, 46.69], [-8.25, 2.52, 44.78], [-8.8, 0.65, 44.78], [-10.43, 1.12, 42.86], [-8.25, 2.52, 42.71], [-10.43, 1.12, 40.35], [-12.62, -0.28, 40.2], [-10.43, 1.12, 38.28], [-4.46, -2.62, 38.28], [-8.25, 2.52, 36.37], [-10.43, 1.12, 36.21], [-9.34, -1.17, 33.92], [-10.38, 1.11, 33.74], [-9.38, -1.24, 31.86], [-8.59, 0.55, 31.67], [-10.5, 0.92, 29.95], [-12.69, -0.24, 29.89], [-6.05, 3.92, 53.31], [-8.28, 2.53, 53.2], [-6.01, 3.91, 51.26], [-0.24, 0.23, 51.31], [-12.64, -0.28, 49.35], [-6.05, 3.92, 49.19], [-12.62, -0.28, 46.85], [-6.06, 3.92, 46.69], [-12.62, -0.28, 44.78], [-4.43, 3.45, 44.78], [-6.06, 3.92, 42.86], [-12.62, -0.28, 42.71], [-6.06, 3.92, 40.35], [-8.25, 2.52, 40.2], [-6.06, 3.92, 38.28], [-8.83, -5.42, 38.28], [-12.62, -0.28, 36.37], [-6.06, 3.92, 36.21], [-5.0, 1.57, 33.74], [-6.14, 3.94, 33.68], [-4.95, 1.64, 31.66], [-4.76, 3.57, 31.74], [-6.17, 4.18, 29.72], [-8.43, 2.28, 29.41]], "relaxed_positions_A": [[-6.6, 0.4, 7.43], [-9.83, 2.73, 7.17], [-2.88, -1.48, 7.78], [-5.94, 1.7, 8.11], [-7.07, 2.68, 8.84], [-4.98, 1.18, 9.37], [-3.58, -1.08, 9.78], [-9.17, 0.11, 10.49], [-7.54, 3.09, 10.98], [-0.98, -0.57, 11.28], [-8.26, 1.02, 11.49], [-6.1, 2.36, 12.63], [-3.27, -1.59, 12.66], [-6.82, 0.29, 13.06], [-5.17, 3.36, 13.53], [-6.1, 4.51, 14.24], [-9.17, 2.48, 14.71], [-7.54, 0.45, 15.18], [-8.46, 1.6, 15.88], [-6.82, 4.67, 16.36], [-4.94, 0.94, 16.75], [-7.54, 2.6, 16.78], [-5.4, 3.93, 18.02], [-2.57, -0.03, 18.05], [-6.12, 1.85, 18.44], [-3.77, -0.68, 18.92], [-9.41, 0.46, 19.63], [-3.06, -1.56, 20.09], [-6.84, 2.02, 20.56], [-7.76, 3.16, 21.27], [-5.42, 0.63, 21.74], [-8.96, 2.51, 22.14], [-6.84, 4.16, 22.17], [-3.99, -0.15, 23.29], [-6.5, 1.54, 23.5], [-5.38, 3.42, 23.9], [-7.71, 0.76, 24.27], [-8.54, 1.86, 25.14], [-2.22, -0.42, 25.09], [-5.89, 3.6, 26.21], [-1.51, -0.75, 26.54], [-9.12, 2.36, 27.24], [-2.63, -1.29, 27.56], [-5.77, 0.24, 27.36], [-1.88, 0.4, 7.43], [-5.11, 2.73, 7.17], [-12.32, -1.48, 7.78], [-9.95, -3.9, 8.11], [-11.09, -2.92, 8.84], [-9.0, -4.42, 9.37], [-13.01, -1.08, 9.78], [-4.45, 0.11, 10.49], [-11.56, -2.51, 10.98], [-10.41, -0.57, 11.28], [-3.54, 1.02, 11.49], [-10.11, -3.24, 12.63], [-3.97, 4.02, 12.66], [-2.1, 0.29, 13.06], [-9.19, -2.24, 13.53], [-10.11, -1.1, 14.24], [-4.46, 2.48, 14.71], [-2.82, 0.45, 15.18], [-3.74, 1.6, 15.88], [-10.83, -0.93, 16.36], [-8.96, -4.66, 16.75], [-2.82, 2.6, 16.78], [-9.41, -1.68, 18.02], [-12.01, -0.03, 18.05], [-10.13, -3.76, 18.44], [-13.21, -0.68, 18.92], [-4.7, 0.46, 19.63], [-12.49, -1.56, 20.09], [-2.12, 2.02, 20.56], [-11.78, -2.44, 21.27], [-0.7, 0.63, 21.74], [-4.24, 2.51, 22.14], [-10.85, -1.45, 22.17], [-13.48, -0.09, 23.4], [-1.86, 1.57, 23.42], [-9.37, -2.11, 23.71], [-3.01, 0.75, 24.22], [-3.87, 1.81, 25.12], [-12.24, -0.16, 25.63], [-9.92, -1.37, 25.66], [-11.06, -0.68, 26.62], [-4.6, 2.1, 27.21], [-11.5, -2.04, 27.47], [-0.76, 0.53, 27.15], [-11.32, 0.4, 7.43], [-9.13, -2.88, 7.17], [-7.6, -1.48, 7.78], [-10.65, 1.7, 8.11], [-6.37, -2.92, 8.84], [-9.7, 1.18, 9.37], [-8.29, -1.08, 9.78], [-13.89, 0.11, 10.49], [-6.84, -2.51, 10.98], [-5.69, -0.57, 11.28], [-7.56, -4.59, 11.49], [-5.4, -3.24, 12.63], [-7.99, -1.59, 12.66], [-11.53, 0.29, 13.06], [-4.47, -2.24, 13.53], [-5.4, -1.1, 14.24], [-8.48, -3.13, 14.71], [-12.25, 0.45, 15.18], [-7.76, -4.01, 15.88], [-6.12, -0.93, 16.36], [-9.66, 0.94, 16.75], [-6.84, -3.01, 16.78], [-4.7, -1.68, 18.02], [-7.29, -0.03, 18.05], [-10.83, 1.85, 18.44], [-8.49, -0.68, 18.92], [-8.72, -5.14, 19.63], [-7.78, -1.56, 20.09], [-6.14, -3.59, 20.56], [-7.06, -2.44, 21.27], [-10.13, 0.63, 21.74], [-8.26, -3.1, 22.14], [-6.14, -1.45, 22.17], [-8.64, -0.05, 23.2], [-11.3, 1.46, 23.62], [-4.69, -2.23, 23.87], [-12.62, 0.88, 24.4], [-8.1, -3.5, 25.01], [-7.04, -0.47, 25.14], [-5.17, -2.03, 26.07], [-6.37, -1.02, 26.54], [-9.14, -2.98, 26.92], [-7.47, -1.77, 27.44], [-10.42, 0.55, 27.46], [-3.88, -0.76, 53.3], [-6.11, -2.15, 53.18], [-3.84, -0.77, 51.24], [-3.49, 1.16, 51.3], [-1.73, 0.65, 49.34], [-3.88, -0.76, 49.17], [-1.71, 0.65, 46.84], [-3.89, -0.75, 46.68], [-1.71, 0.65, 44.77], [-2.26, -1.22, 44.77], [-3.89, -0.75, 42.85], [-1.71, 0.65, 42.7], [-3.89, -0.75, 40.34], [-6.08, -2.16, 40.19], [-3.89, -0.75, 38.27], [-3.34, 1.11, 38.27], [-1.71, 0.65, 36.36], [-3.89, -0.75, 36.2], [-8.23, 2.53, 33.7], [-3.91, -0.75, 33.62], [-8.3, 2.48, 31.62], [-2.5, -1.18, 31.47], [-3.96, -0.62, 29.63], [-5.94, -2.3, 29.79], [-8.25, -3.56, 53.3], [-1.74, 0.65, 53.18], [-8.21, -3.57, 51.24], [-7.86, -1.64, 51.3], [-6.1, -2.15, 49.34], [-8.24, -3.56, 49.17], [-6.08, -2.16, 46.84], [-8.26, -3.56, 46.68], [-6.08, -2.16, 44.77], [-6.63, -4.02, 44.77], [-8.26, -3.56, 42.85], [-6.08, -2.16, 42.7], [-8.26, -3.56, 40.34], [-1.71, 0.65, 40.19], [-8.26, -3.56, 38.27], [-7.71, -1.69, 38.27], [-6.08, -2.16, 36.36], [-8.26, -3.56, 36.2], [-12.61, -0.34, 33.94], [-8.21, -3.56, 33.79], [-12.61, -0.31, 31.88], [-6.57, -4.03, 31.97], [-8.18, -3.58, 30.1], [-1.75, 0.85, 29.83], [-7.14, 0.18, 53.3], [-9.37, -1.21, 53.18], [-7.1, 0.17, 51.24], [-6.75, 2.1, 51.3], [-4.99, 1.59, 49.34], [-7.14, 0.18, 49.17], [-4.97, 1.58, 46.84], [-7.15, 0.18, 46.68], [-4.97, 1.58, 44.77], [-5.52, -0.29, 44.77], [-7.15, 0.18, 42.85], [-4.97, 1.58, 42.7], [-7.15, 0.18, 40.34], [-9.34, -1.22, 40.19], [-7.15, 0.18, 38.27], [-6.6, 2.05, 38.27], [-4.97, 1.58, 36.36], [-7.15, 0.18, 36.2], [-6.02, -2.09, 33.89], [-7.12, 0.17, 33.61], [-5.94, -2.16, 31.8], [-5.59, -0.22, 31.47], [-7.21, -0.07, 29.59], [-9.33, -1.38, 29.81], [-11.51, -2.62, 53.3], [-5.0, 1.59, 53.18], [-11.47, -2.64, 51.24], [-11.12, -0.71, 51.3], [-9.36, -1.22, 49.34], [-11.51, -2.63, 49.17], [-9.34, -1.22, 46.84], [-11.52, -2.62, 46.68], [-9.34, -1.22, 44.77], [-9.89, -3.09, 44.77], [-11.52, -2.62, 42.85], [-9.34, -1.22, 42.7], [-11.52, -2.62, 40.34], [-4.97, 1.58, 40.19], [-11.52, -2.62, 38.27], [-10.97, -0.75, 38.27], [-9.34, -1.22, 36.36], [-11.52, -2.62, 36.2], [-1.78, 0.58, 33.91], [-11.54, -2.63, 33.75], [-1.8, 0.66, 31.83], [-9.81, -3.14, 32.04], [-11.51, -2.47, 30.0], [-4.85, 1.89, 29.41], [-10.4, 1.11, 53.3], [-12.63, -0.28, 53.18], [-10.36, 1.1, 51.24], [-4.6, -2.58, 51.3], [-8.26, 2.52, 49.34], [-10.4, 1.11, 49.17], [-8.23, 2.52, 46.84], [-10.42, 1.11, 46.68], [-8.23, 2.52, 44.77], [-8.79, 0.65, 44.77], [-10.42, 1.11, 42.85], [-8.23, 2.52, 42.7], [-10.42, 1.11, 40.34], [-12.6, -0.29, 40.19], [-10.42, 1.11, 38.27], [-4.45, -2.62, 38.27], [-8.23, 2.52, 36.36], [-10.41, 1.11, 36.2], [-9.33, -1.17, 33.91], [-10.37, 1.11, 33.73], [-9.36, -1.25, 31.85], [-8.56, 0.54, 31.64], [-10.48, 0.92, 29.95], [-12.68, -0.25, 29.87], [-6.03, 3.92, 53.3], [-8.26, 2.52, 53.18], [-6.0, 3.9, 51.24], [-0.23, 0.23, 51.3], [-12.62, -0.28, 49.34], [-6.03, 3.91, 49.17], [-12.6, -0.29, 46.84], [-6.05, 3.92, 46.68], [-12.6, -0.29, 44.77], [-4.42, 3.45, 44.77], [-6.05, 3.92, 42.85], [-12.6, -0.29, 42.7], [-6.05, 3.92, 40.34], [-8.23, 2.52, 40.19], [-6.05, 3.92, 38.27], [-8.81, -5.43, 38.27], [-12.6, -0.29, 36.36], [-6.05, 3.92, 36.2], [-4.98, 1.58, 33.72], [-6.12, 3.93, 33.69], [-4.95, 1.65, 31.66], [-4.8, 3.59, 31.71], [-6.17, 4.18, 29.7], [-8.41, 2.26, 29.38]], "largest_force_eV_per_A": 0.072}, "notes_on_the_results": {"warnings": ["In the slab of Sr₂PdO₃, the elements' potentials have shifted from the bulk's by amounts that differ by 0.27 eV, and their mean places its edges."]}, "run_times": ["structure search with the learned potential PET-MAD and D3 (276 atoms): 669 s on 16 vCPUs (AMD EPYC).", "r²SCAN+rVV10 potentials and edges of a bulk crystal in our DFT code, 2 runs (6 to 11 atoms): 5 to 6 s each on 16 vCPUs (AMD EPYC).", "HSE06 band edges of a bulk crystal in our DFT code, 2 runs (6 to 11 atoms): 8 to 12 s each on 16 vCPUs (AMD EPYC).", "r²SCAN+rVV10 relaxation of a slab in our DFT code, 3 runs (132 to 276 atoms): 82 to 931 s each on 16 vCPUs (AMD EPYC, Intel Xeon).", "r²SCAN+rVV10 single point of a slab in our DFT code, 3 runs (132 to 276 atoms): 138 to 465 s each on 16 vCPUs (Intel Xeon)."]}